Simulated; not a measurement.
{"formula": "AgGa(SeO3)2", "space_group": "Pnma", "property": "effective masses", "method": {"name": "r²SCAN without spin–orbit coupling or phonons, as the bare bands' conductivity masses, averaged over each edge's carriers at 300 K", "program": "The DFT code and BoltzTraP2 26.3.1", "known_error": "We have no test on bands as narrow as its holes', whose masses depend strongly on the functional, and whose real carriers often hop as small polarons, while in our tests the electrons' masses of 12 semiconductors were 8% off HSE06's."}, "notes": ["A carrier's mass is the harmonic mean over directions.", "The distance to the next band is the least at one k-point, among the states within 0.1 eV of the edge.", "The remaining notes are on the crystal's structure and ground state.", "r²SCAN puts Cu's and Ag's filled d levels too high, so such a compound's gap is typically 0.8 to 1.5 eV too narrow, and can close."], "structure": {"cell": {"a": 12.617, "b": 5.34, "c": 7.813}, "sites": [["Ag", "4c", 0.1227, 0.25, 0.0169], ["Ga", "4c", 0.3972, 0.25, 0.1991], ["Se", "4c", 0.2051, 0.25, 0.4846], ["Se", "4c", 0.436, 0.25, 0.7882], ["O", "4c", 0.3361, 0.25, 0.43], ["O", "4c", 0.481, 0.25, 0.9923], ["O", "8d", 0.0059, 0.0078, 0.8001], ["O", "8d", 0.2106, -0.0001, 0.6215]], "relaxed_in": "r²SCAN", "starting_structure": "a guess, made by putting other elements into another crystal's structure, and relaxing or resizing it with learned potentials"}, "values": {"electron_mass_mₑ": 0.74, "electron_masses_by_direction_mₑ": {"along b": 0.47, "along c": 0.97, "along a": 1.2}, "electron_density_of_states_mass_mₑ": 0.76, "effective_density_of_conduction_states_at_300_K_per_cm3": 1.7e+19, "conduction_bottom_at": "Γ", "distance_to_the_next_conduction_band_eV": 0.18, "hole_mass_mₑ": 6.2, "hole_masses_by_direction_mₑ": {"along b": 2.4, "along a": 27, "along c": 36}, "hole_density_of_states_mass_mₑ": 10, "effective_density_of_valence_states_at_300_K_per_cm3": 8.1e+20, "valence_top_at": "Γ", "distance_to_the_next_valence_band_eV": 0.0}, "ground_state": {"method": "r²SCAN", "program": "dft", "energy_above_hull_meV_per_atom": 0, "magnetic_order": "none"}, "run_times": {"this_property": ["r²SCAN single point with band energies, 6 runs (40 atoms, 24 k-points): from 16 s (bands at 17 k-points) to 84 s (bands at 320 k-points) on 16 vCPUs (AMD EPYC), summing to 5.0 min.", "BoltzTraP2, band interpolation and Boltzmann transport (40 atoms, 16 bands, 265 irreducible k-points): 11 s on 4 vCPUs (AMD EPYC).", "Together these used 81 vCPU-minutes."]}}